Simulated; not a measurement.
{"formula": "Sn3O4", "space_group": "P4_2/mbc", "property": "orbital make-up of the electronic states", "method": {"name": "r²SCAN, with Löwdin's projections of the states", "program": "our DFT code", "known_error": "In our tests on 61 crystals, our DFT code and VASP agreed within 0.05 eV on a centre and 1 point on a share nine times in ten, but another choice of orbitals often changes a share by 10 to 60% of itself, and typically moves a centre by 0.1 eV, or by 0.3 for an early metal's d and 0.7 for a metal's p."}, "notes": ["Our DFT code projects the states on free atoms' orbitals, made orthogonal by Löwdin's method, and our own script averages over energy, so counts and shares are approximate.", "A shell's centre is the mean energy of the middle 80% of its filled states, over all its element's atoms, and its marks are the means around their 10% and 90% points. Its count includes its share of the bonds, so a formally empty shell has one too.", "What a shell has below the lowest energy that is counted, as in the 2s bands of N, O and F, is left out, so its count can be short.", "Energies are from the valence-band top, and states are counted down to −12 eV, or −17 for Sn 5s. A shell may have gaps between its marks, so its centre is a mean and needn't be a level. Weight in a distant band can pull a mark far out, and the centre too.", "The shares of the highest filled and the lowest empty state are means over any states that are degenerate with them. Those within 0.3 eV can differ, since a flatter band nearby can outweigh that state.", "The rest of the states lies in shells that aren't named, such as most elements' outer s, or in no orbital, as between the atoms.", "These states are calculated without spin–orbit coupling, which would split Sn 5p.", "The remaining notes are on the crystal's structure and ground state.", "The gap in r²SCAN is typically 20 to 30% too narrow, by our tests."], "structure": {"cell": {"a": 8.678, "c": 6.222}, "sites": [["Sn", "4d", 0, 0.5, 0.25], ["Sn", "8h", 0.1482, 0.1657, 0], ["O", "8g", 0.3314, 0.8314, 0.25], ["O", "8h", 0.1002, 0.6246, 0]], "relaxed_in": "r²SCAN", "starting_structure": "a guess, made by putting other elements into another crystal's structure, and relaxing or resizing it with learned potentials"}, "values": {"filled_shells": {"Sn 5s": {"electrons_per_atom": 1.3, "centre_eV": -5.06, "lower_mark_eV": -8.3, "upper_mark_eV": -0.5}, "Sn 5p": {"electrons_per_atom": 1.1, "centre_eV": -3.98, "lower_mark_eV": -6.4, "upper_mark_eV": -1.0}, "O 2p": {"electrons_per_atom": 5.0, "centre_eV": -4.11, "lower_mark_eV": -7.3, "upper_mark_eV": -2.2}}, "shares_within_0.3_eV_of_the_valence_band_top_percent": {"Sn 5s": 42, "O 2p": 36, "Sn 5p": 19, "the rest": 2}, "shares_within_0.3_eV_of_the_conduction_band_bottom_percent": {"Sn 5p": 39, "Sn 5s": 30, "O 2p": 14, "the rest": 17}, "shares_of_the_highest_filled_state_percent": {"Sn 5s": 42, "O 2p": 37, "Sn 5p": 19, "the rest": 2}, "shares_of_the_lowest_empty_state_percent": {"Sn 5p": 40, "Sn 5s": 30, "O 2p": 12, "the rest": 18}}, "ground_state": {"method": "r²SCAN", "program": "our DFT code", "energy_above_hull_meV_per_atom": 38, "magnetic_order": "none"}, "run_times": {"this_property": ["Our DFT code, r²SCAN single point with density of states (28 atoms, 36 k-points, 441-point k-mesh for the density of states): 27 s on 16 vCPUs (AMD EPYC)."]}}